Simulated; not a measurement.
{"series": "The cleavage of fcc Cu, with Sc on Cu sites, 1 in 4 cells", "what_changes": "the plane", "about": "These values are gathered from the members' own records, and the series may have further members that aren't given here. A pair of members is compared in the methods that have both. The methods disagree on it if two put it in opposite orders, each by more than any stated margin, and it's otherwise too close to tell if one is within that margin. Signs are counted likewise. A percentage is null where the mean size is within the margin. Agreement between methods doesn't show that they're right.", "quantities": [{"quantity": "the change in the relaxed work of separation, in eV for each guest", "methods_and_checks": ["The work of separation is the energy to part the crystal at a cut, per unit area, and so is the sum of the two new faces' energies. The rigid one moves the two sides apart with no atom relaxed, and the traction is its slope with the opening. The relaxed work's change for each guest is the guest's energy on the new face less that in the crystal, which is the segregation energy in Rice and Wang's theory of embrittlement. A negative one weakens the crystal. The number of guests is fixed, as in a fast fracture, and every cell is neutral. r²SCAN relaxed a member in VASP 6.6.1 (a patched build), and any other functional is a single point on its structures, strained to its own lattice but for HSE06 and r²SCAN+rVV10. On the cases calculated so far, the main method missed its check against published measurements, most of them taken from abstracts or at second hand: against solutes' measured enthalpies of segregation to elements' surfaces, the sign was right in 63 of 69. The size was off by 85% (0.33 eV) at the median of 30, and typically 1.7 times the measured one, and the order was right in 87% of the pairs whose measurements differ by over 30%."], "members": [{"member": "(1 1 1)", "r2SCAN": -0.91, "PBEsol": -0.83, "RPBE": -0.48, "r2SCAN+rVV10": -0.96}, {"member": "(1 0 0)", "r2SCAN": -0.65, "PBEsol": -0.61, "RPBE": -0.28, "r2SCAN+rVV10": -0.73}], "agreement": {"margin": 0.03, "all methods": {"on_each_member's_sign": {"agree": 2, "disagree": 0}, "on_each_pair's_order": {"agree": 1, "disagree": 0}}, "PBEsol against r2SCAN": {"on_each_member's_sign": {"agree": 2, "disagree": 0}, "on_each_pair's_order": {"agree": 1, "disagree": 0}, "mean_difference": 0.06, "mean_absolute_difference_as_percent_of_the_mean_size": 7.7, "mean_absolute_difference_in_changes_between_members_as_percent_of_their_mean_size": 15.4}, "RPBE against r2SCAN": {"on_each_member's_sign": {"agree": 2, "disagree": 0}, "on_each_pair's_order": {"agree": 1, "disagree": 0}, "mean_difference": 0.4, "mean_absolute_difference_as_percent_of_the_mean_size": 51.3, "mean_absolute_difference_in_changes_between_members_as_percent_of_their_mean_size": 23.1}, "r2SCAN+rVV10 against r2SCAN": {"on_each_member's_sign": {"agree": 2, "disagree": 0}, "on_each_pair's_order": {"agree": 1, "disagree": 0}, "mean_difference": -0.065, "mean_absolute_difference_as_percent_of_the_mean_size": 8.3, "mean_absolute_difference_in_changes_between_members_as_percent_of_their_mean_size": 11.5}}}, {"quantity": "the change in the peak of the rigid traction, in per cent", "methods_and_checks": ["The work of separation is the energy to part the crystal at a cut, per unit area, and so is the sum of the two new faces' energies. The rigid one moves the two sides apart with no atom relaxed, and the traction is its slope with the opening. The relaxed work's change for each guest is the guest's energy on the new face less that in the crystal, which is the segregation energy in Rice and Wang's theory of embrittlement. A negative one weakens the crystal. The number of guests is fixed, as in a fast fracture, and every cell is neutral. r²SCAN relaxed a member in VASP 6.6.1 (a patched build), and any other functional is a single point on its structures, strained to its own lattice but for HSE06 and r²SCAN+rVV10. On the cases calculated so far, the main method missed its check against published measurements, most of them taken from abstracts or at second hand: against solutes' measured enthalpies of segregation to elements' surfaces, the sign was right in 63 of 69. The size was off by 85% (0.33 eV) at the median of 30, and typically 1.7 times the measured one, and the order was right in 87% of the pairs whose measurements differ by over 30%."], "members": [{"member": "(1 1 1)", "r2SCAN": -10.5, "PBEsol": -10.4, "RPBE": -8.8, "r2SCAN+rVV10": -10.1}, {"member": "(1 0 0)", "r2SCAN": -6.9, "PBEsol": -7.5, "RPBE": -4.8, "r2SCAN+rVV10": -7.2}], "agreement": {"margin": 1.0, "all methods": {"on_each_member's_sign": {"agree": 2, "disagree": 0}, "on_each_pair's_order": {"agree": 1, "disagree": 0}}, "PBEsol against r2SCAN": {"on_each_member's_sign": {"agree": 2, "disagree": 0}, "on_each_pair's_order": {"agree": 1, "disagree": 0}, "mean_difference": -0.25, "mean_absolute_difference_as_percent_of_the_mean_size": 4.0, "mean_absolute_difference_in_changes_between_members_as_percent_of_their_mean_size": 19.4}, "RPBE against r2SCAN": {"on_each_member's_sign": {"agree": 2, "disagree": 0}, "on_each_pair's_order": {"agree": 1, "disagree": 0}, "mean_difference": 1.9, "mean_absolute_difference_as_percent_of_the_mean_size": 21.8, "mean_absolute_difference_in_changes_between_members_as_percent_of_their_mean_size": 11.1}, "r2SCAN+rVV10 against r2SCAN": {"on_each_member's_sign": {"agree": 2, "disagree": 0}, "on_each_pair's_order": {"agree": 1, "disagree": 0}, "mean_difference": 0.05, "mean_absolute_difference_as_percent_of_the_mean_size": 4.0, "mean_absolute_difference_in_changes_between_members_as_percent_of_their_mean_size": 19.4}}}]}